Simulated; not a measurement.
{"formula": "La2GaAl7", "space_group": "P4mm", "property": "plasma frequency and Fermi velocity", "method": {"name": "r²SCAN", "program": "The DFT code and BoltzTraP2 26.3.1", "known_error": "In our tests on 28 metals, its plasma frequencies missed the measured ones by 13% in the median and were mostly too high, most of all in the magnets Fe and FeSn, at 1.7 and 2.6 times the measured."}, "notes": ["BoltzTraP2 interpolated the bands from 4301 irreducible k-points. The sums over the Fermi surface are at 300 K, without spin–orbit coupling. The plasma frequency is Drude's, unscreened. All electrons are taken to have one mean free path λ, which isn't calculated. Correlations that make electrons heavier are left out."], "values": {"plasma_frequency_eV": 4.75, "rms_fermi_velocity_1e5_m_per_s": 6.23, "resistivity_times_mean_free_path_1e-16_ohm_m2": 14.6, "lowest_plasma_frequency_eV": 4.52, "highest_plasma_frequency_eV": 5.17, "resistivity_times_mean_free_path_along_best_axis_1e-16_ohm_m2": 11.9, "resistivity_times_mean_free_path_along_worst_axis_1e-16_ohm_m2": 16.4}, "structure": {"cell": {"a": 4.341, "c": 11.119}, "sites": [["La", "1a", 0, 0, 0], ["La", "1b", 0.5, 0.5, 0.4968], ["Ga", "1a", 0, 0, 0.6125], ["Al", "1a", 0, 0, 0.3848], ["Al", "1b", 0.5, 0.5, 0.1123], ["Al", "1b", 0.5, 0.5, 0.8812], ["Al", "2c", 0.5, 0, 0.2487], ["Al", "2c", 0.5, 0, 0.7457]], "relaxed_in": "r²SCAN", "starting_structure": "a guess, made by putting other elements into another crystal's structure, and relaxing or resizing it with learned potentials"}, "ground_state": {"method": "r²SCAN", "program": "dft", "energy_above_hull_meV_per_atom": 3, "magnetic_order": "none"}, "notes_on_the_results": {"notes": ["The plasma frequency is 4.52 eV in the ab plane and 5.17 along c, with a root mean square of 4.75. On their own k-mesh, these sums have 0.47 states per eV and atom at the Fermi level.", "The resistivity times λ is 16.4 × 10⁻¹⁶ Ω m² in the ab plane and 11.9 along c, with a harmonic mean of 14.6."]}, "run_times": {"this_property": ["r²SCAN single point with band energies (10 atoms, 256 k-points, bands at 50 k-points): 18 s on 4 vCPUs (AMD EPYC).", "r²SCAN single point with band energies, 11 runs (10 atoms, 256 k-points): from 8 s (bands at 105 k-points) to 50 s (bands at 2,150 k-points) on 16 vCPUs (AMD EPYC), summing to 4.5 min.", "BoltzTraP2, band interpolation and Boltzmann transport, 5 runs (10 atoms): from 6 s (7 bands, 50 irreducible k-points) to 24 s (8 bands, 1,632 irreducible k-points) on 4 vCPUs (Intel Xeon), summing to 63 s.", "BoltzTraP2, band interpolation and Boltzmann transport (10 atoms, 8 bands, 4,301 irreducible k-points): 2.3 min on 32 vCPUs (AMD EPYC).", "Together these used 2.5 vCPU-hours."]}}